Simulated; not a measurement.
{"material": "Fm-3m Fe₃Al(111) on Fm-3m Cs₂ZrCl₆(111)", "family": "metals on semiconductors and insulators", "design": {"substrate": "Cs2ZrCl6", "film": "Fe3Al", "fit": 1}, "method": "One abrupt interface between two stoichiometric slabs in vacuum, at 0 K, with the film strained to the substrate. Indices are on the axes of each space group's standard setting. Each crystal was relaxed beforehand in r²SCAN+rVV10 in VASP. The learned potential PET-MAD ranked its faces and endings, and with D3 chose the arrangement, and but for magnetic metals and some other magnets set the film's thinning and inner displacements and each slab's far face, which DFT holds as they are. r²SCAN+rVV10 in our DFT code (PAW, 480 eV, dipole correction) relaxed up to 6 Å on each side of the interface, and the same atoms of each slab alone, for up to three pairs of endings. The values are those of the pair with the highest work of separation less the cost of its two cuts, which is the potential's less what the bare slabs gain in DFT. Band edges are those of the unstrained bulk crystals in HSE06, plus any spin–orbit shift from r²SCAN in VASP, lined up by the atoms' potentials in each slab's middle, and followed to the interface along any field there.", "check_against_measurements": {"summary": "The barriers were compared with published measurements on 249 pairs, whatever face was measured and with a pair's two barriers related by its measured gap, and were 0.45 eV off for electrons and 0.53 for holes (root mean square), with the largest misses on wide gaps. Their differences between two substrates under one metal beat predicting none, though for electrons only narrowly without the gaps of over 5 eV, but those between two metals on one substrate didn't: they were 0.44 eV off against 0.38, though 70% of those measured at 0.2 eV or more had the right sign. The works were compared with those of 62 pairs, mostly from liquid drops on ceramics or glass and then raised by 28% (the median by which the solid metals' calculated surface energies exceed their liquids' measured surface tensions), and were 0.76 J/m² too high on average, most of all on nitrides, SiC and diamond, and their differences were worse than predicting none (1.04 against 0.54 J/m²). The dipole is unchecked. Where two metals' barriers were calculated to differ by 0.65 eV or more, the measured difference was typically a third of that, so a ranking of metals is the calculation's, and may not hold in real contacts. The 25 electron barriers that were calculated at 0.6 eV or less, with 1.5 eV or more for holes, were 0.5 eV too low on average. About a fifth of the library was added after this comparison: most of its magnets, ordered alloys and semimetals, every crystal of over 24 atoms, and those with Pr, Nd or a noble gas. Eleven electron barriers with those metals, seven of them Cr's, were then 0.77 eV off, or 0.43 without Cr on BN, which was 2.2 eV too low. Three more were stopped unfinished.", "properties": {"electron barrier": {"bar": "missed, with an error in a change of substrate of 0.63 eV, against a bar of 0.40 and 1.31 for predicting no change", "least_change_taken_as_resolved": "0.65 eV"}, "hole barrier": {"bar": "missed, with an error in a change of substrate of 0.80 eV, against a bar of 0.40 and 1.71 for predicting no change", "least_change_taken_as_resolved": "0.8 eV"}}, "failed": {"a barrier's change between two metals on one substrate": "an error of 0.44 eV, against a bar of 0.40 and 0.38 for predicting no change", "work of separation": "an error in a change of 1.04 J/m², against a bar of 0.45 and 0.54 for predicting no change"}}, "known_limit": "Against measurements of liquid metals on crystals with a gap, this method's works of separation did worse than predicting no change. They are those of ideal, clean faces, and can be many times the measured ones, above all on diamond, SiC and nitrides. Our DFT code often warns that a k-mesh, which is shifted off Γ, lacks the crystal's symmetry. For 107 bulk crystals with that warning, the HSE06 gaps were within 0.1 eV of VASP's. Its effect on the slabs is untested.", "warnings": ["r²SCAN often makes a magnetic metal's moments too large, as it may Fe₃Al's.", "Nothing tests how far the two crystals would react in time, or whether this interface could be grown. Other faces, endings or oxygen contents can give very different values."], "substrate": {"formula": "Cs2ZrCl6", "space_group": "Fm-3m", "lattice_lengths_A": [10.317, 10.317, 10.317], "face": "(111)", "cells_in_the_ending": 1, "outer_planes_before_relaxing": "CsCl₃, Zr at 1.5 Å, CsCl₃ at 2.9 Å", "on_the_relaxed_bare_face": "each element's outermost atom lies at a depth of 0.0 Å for Cl, 0.1 Å for Cs and 1.4 Å for Zr", "hse06_gap_eV": 4.92, "r2scan_rvv10_gap_without_spin_orbit_coupling_eV": 4.04, "spin_orbit_coupling_included": true, "bare_ionisation_energy_eV": 7.66, "bare_electron_affinity_eV": 2.74}, "film": {"formula": "Fe3Al", "space_group": "Fm-3m", "lattice_lengths_A": [5.755, 5.755, 5.755], "face": "(111)", "cells_in_the_ending": 1, "outer_planes_before_relaxing": "Fe, Fe at 0.8 Å, Fe at 1.7 Å, Al at 2.5 Å", "on_the_relaxed_bare_face": "each element's outermost atom lies at a depth of 0.0 Å for Fe and 2.4 Å for Al", "note": "The lattice lengths are the unstrained crystal's, and the bare levels the strained film's.", "bare_work_function_eV": 3.83}, "fit": "3 cells of Fe₃Al(111) on 1 of Cs₂ZrCl₆(111), with [11-2] along [10-1], in 46.1 Å² and 84 atoms; the film is strained by +3.5% and +3.5% in the plane and −3.9% along its normal", "values": {"electron_barrier_eV": 0.58, "hole_barrier_eV": 4.34, "work_of_separation_J_per_m2": 0.59, "shortest_distance_across_A": 2.42, "interface_dipole_eV": 0.51}, "standard_errors": {}, "definitions": {"electron_barrier_eV": "The substrate's conduction edge less the Fermi level.", "hole_barrier_eV": "The Fermi level less the substrate's valence edge.", "work_of_separation_J_per_m2": "The energy to part the interface into two relaxed slabs, with the film still strained.", "shortest_distance_across_A": "The shortest distance between an atom of the substrate and one of the film.", "interface_dipole_eV": "How far joining raises the film's levels against the substrate's, from where a common vacuum level puts them."}, "search": ["the learned potential PET-MAD, with D3's dispersion, relaxed 30 placings of 3 pairs of endings, and has a work of separation of 0.71 J/m² for this one", "Cs₂ZrCl₆ ends, before relaxing and in one cell of its face, in CsCl₃, Zr at 1.5 Å, CsCl₃ at 2.9 Å", "Fe₃Al ends, before relaxing and in one cell of its face, in Fe, Fe at 0.8 Å, Fe at 1.7 Å, Al at 2.5 Å", "the potential has no spin, and was given Cr in place of Fe", "in the search, magnetic Fe₃Al kept its bulk's structure throughout"], "other_endings": ["in the same DFT with Fe₃Al ending in Fe, Fe at 0.8 Å, Al at 1.7 Å, Fe at 2.5 Å, which ranks 0.17 J/m² behind: electron barrier 0.54 eV, hole barrier 4.39 eV, dipole +0.63 eV and work of separation 0.59 J/m², with a bare work function of 3.90 eV for Fe₃Al and Fe–Cl nearest across (its joined cell's furthest atom, of Cs, moved 0.34 Å)", "in the same DFT with Fe₃Al ending in Al, Fe at 0.8 Å, Fe at 1.7 Å, Fe at 2.5 Å, which ranks 0.47 J/m² behind: electron barrier 0.91 eV, hole barrier 4.01 eV, dipole +0.80 eV and work of separation 0.33 J/m², with a bare work function of 4.45 eV for Fe₃Al and Al–Cl nearest across (its joined cell's furthest atom, of Fe, moved 0.34 Å)"], "bonding": "shortest distance across 2.42 Å (Fe–Cl, the film's atom first); contacts within 1.17 times their covalent radii and 0.7 Å of both atoms' shortest: Fe–Cl 6.5 per nm² at 2.42–2.45 Å, Fe–Cs 2.2 per nm² at 4.02 Å", "magnetism": ["bulk Fe₃Al is ferromagnetic, with 2.6 µB on Fe and 7.3 µB for each formula unit, which came lowest from 10 collinear starts in VASP's r²SCAN before it was relaxed, by 131 meV for each magnetic atom; longer and non-collinear orders weren't tried, and the real crystal's may differ", "in our DFT code's spheres, which differ from VASP's, its magnetic atoms nearest the interface have 2.8 to 3.1 µB on Fe, against 2.8 to 3.2 µB on Fe at the bare face; inside the slab they have 2.6 µB on Fe", "with spins started as in the bulk, the joined cell has 93.1 µB, and its parts 93.5"], "moments_of_the_structures_atoms_bohr_magnetons": [0.0, 0.0, 0.0, 0.0, -0.0, 0.0, -0.0, 0.0, -0.0, -0.0, -0.0, -0.0, -0.0, -0.0, 0.0, 0.0, 0.0, -0.0, -0.0, -0.0, -0.0, -0.0, -0.0, 0.0, 0.0, 0.0, -0.0, 0.0, -0.0, -0.0, 0.0, -0.27, 0.02, 0.02, 0.02, -0.0, -0.12, 2.72, 2.78, 2.7, -0.1, 2.61, 2.7, 2.64, -0.09, 2.74, 2.7, 2.58, -0.11, 2.93, 2.79, 3.11, -0.12, 2.72, 2.78, 2.7, -0.1, 2.61, 2.7, 2.64, -0.09, 2.74, 2.7, 2.58, -0.11, 2.81, 2.79, 3.11, -0.12, 2.72, 2.78, 2.7, -0.1, 2.61, 2.69, 2.64, -0.09, 2.74, 2.7, 2.58, -0.11, 2.93, 2.79, 3.1], "structure": {"cell_A": [[7.295, 0.0, 0.0], [-3.648, 6.318, 0.0], [0.0, 0.0, 50.4]], "symbols": "Cs Cl Cl Cl Zr Cl Cl Cl Cs Cs Cl Cl Cl Zr Cl Cl Cl Cs Cs Cl Cl Cl Zr Cl Cl Cl Cs Cs Cl Cl Cl Zr Cl Cl Cl Cs Al Fe Fe Fe Al Fe Fe Fe Al Fe Fe Fe Al Fe Fe Fe Al Fe Fe Fe Al Fe Fe Fe Al Fe Fe Fe Al Fe Fe Fe Al Fe Fe Fe Al Fe Fe Fe Al Fe Fe Fe Al Fe Fe Fe", "substrate_atoms": 36, "positions_from_the_learned_potential_A": [[0.0, 4.21, 7.69], [5.53, 1.02, 7.64], [3.65, 4.29, 7.64], [1.76, 1.02, 7.64], [-0.0, 0.0, 9.03], [-1.92, 5.32, 10.49], [-0.0, 2.01, 10.5], [1.91, 5.32, 10.49], [3.65, 2.11, 10.6], [3.65, 6.32, 13.58], [1.9, 3.12, 13.64], [3.65, 0.09, 13.64], [5.4, 3.12, 13.64], [3.65, 2.11, 15.07], [5.4, 1.1, 16.5], [3.65, 4.13, 16.5], [1.9, 1.1, 16.5], [0.0, 4.21, 16.56], [3.65, 2.11, 19.54], [-1.75, 5.22, 19.6], [-0.0, 2.19, 19.6], [1.75, 5.22, 19.6], [-0.0, 4.21, 21.03], [1.75, 3.2, 22.46], [-0.0, 6.23, 22.46], [-1.75, 3.2, 22.46], [3.65, 6.32, 22.52], [0.01, 4.22, 25.36], [5.47, 0.87, 25.65], [3.79, 4.31, 25.65], [1.64, 1.13, 25.65], [3.64, 6.31, 27.07], [-1.75, 5.61, 28.62], [-0.35, 1.99, 28.63], [2.08, 5.01, 28.63], [3.64, 2.1, 28.13], [6.05, 2.09, 42.76], [3.62, 6.3, 41.97], [1.19, 2.09, 41.17], [6.05, 2.09, 40.37], [3.62, 6.3, 39.57], [1.19, 2.09, 38.77], [6.05, 2.09, 37.97], [3.62, 6.3, 37.17], [1.19, 2.09, 36.38], [6.05, 2.09, 35.58], [3.62, 6.3, 34.78], [1.19, 2.09, 33.98], [6.05, 2.09, 33.18], [3.62, 6.3, 32.38], [1.19, 2.09, 31.59], [6.05, 2.09, 30.79], [2.4, 4.19, 42.76], [3.62, 2.09, 41.97], [4.84, 4.19, 41.17], [2.4, 4.19, 40.37], [3.62, 2.09, 39.57], [4.84, 4.19, 38.77], [2.4, 4.19, 37.97], [3.62, 2.09, 37.17], [4.84, 4.19, 36.38], [2.4, 4.19, 35.58], [3.62, 2.09, 34.78], [4.84, 4.19, 33.98], [2.4, 4.19, 33.18], [3.62, 2.09, 32.38], [4.84, 4.19, 31.59], [2.4, 4.19, 30.79], [-1.24, 6.3, 42.76], [-0.03, 4.19, 41.97], [1.19, 6.3, 41.17], [-1.24, 6.3, 40.37], [-0.03, 4.19, 39.57], [1.19, 6.3, 38.77], [-1.24, 6.3, 37.97], [-0.03, 4.19, 37.17], [1.19, 6.3, 36.38], [-1.24, 6.3, 35.58], [-0.03, 4.19, 34.78], [1.19, 6.3, 33.98], [-1.24, 6.3, 33.18], [-0.03, 4.19, 32.38], [1.19, 6.3, 31.59], [-1.24, 6.3, 30.79]], "relaxed_positions_A": [[0.0, 4.21, 7.69], [5.53, 1.02, 7.64], [3.65, 4.29, 7.64], [1.76, 1.02, 7.64], [-0.0, 0.0, 9.03], [-1.92, 5.32, 10.49], [-0.0, 2.01, 10.5], [1.91, 5.32, 10.49], [3.65, 2.11, 10.6], [3.65, 6.32, 13.58], [1.9, 3.12, 13.64], [3.65, 0.09, 13.64], [5.4, 3.12, 13.64], [3.65, 2.11, 15.07], [5.4, 1.1, 16.5], [3.65, 4.13, 16.5], [1.9, 1.1, 16.5], [0.0, 4.21, 16.56], [3.65, 2.11, 19.54], [-1.75, 5.22, 19.6], [0.0, 2.19, 19.6], [1.75, 5.22, 19.6], [0.0, 4.21, 21.03], [1.75, 3.2, 22.46], [0.0, 6.23, 22.46], [-1.75, 3.2, 22.46], [3.65, 6.32, 22.52], [0.02, 4.21, 25.46], [5.5, 0.92, 25.55], [3.77, 4.3, 25.55], [1.69, 1.08, 25.54], [3.65, 6.32, 26.99], [-1.77, 5.48, 28.53], [-0.24, 2.04, 28.51], [1.99, 5.09, 28.5], [3.63, 2.09, 28.13], [6.07, 2.1, 42.91], [3.64, 6.31, 42.11], [1.21, 2.1, 41.31], [6.07, 2.1, 40.51], [3.64, 6.31, 39.71], [1.21, 2.1, 38.91], [6.07, 2.1, 38.12], [3.64, 6.31, 37.32], [1.21, 2.1, 36.52], [6.07, 2.1, 35.68], [3.64, 6.31, 34.86], [1.19, 2.1, 34.08], [6.04, 2.1, 33.24], [3.64, 6.31, 32.2], [1.25, 2.11, 31.72], [6.23, 2.09, 30.81], [2.42, 4.2, 42.91], [3.64, 2.1, 42.11], [4.85, 4.2, 41.31], [2.42, 4.2, 40.51], [3.64, 2.1, 39.71], [4.85, 4.2, 38.91], [2.42, 4.2, 38.12], [3.64, 2.1, 37.32], [4.85, 4.2, 36.52], [2.42, 4.2, 35.67], [3.64, 2.1, 34.84], [4.86, 4.22, 34.08], [2.44, 4.18, 33.23], [3.64, 2.1, 32.15], [4.84, 4.17, 31.72], [2.36, 4.37, 30.81], [-1.23, 6.31, 42.91], [-0.01, 4.2, 42.11], [1.21, 6.31, 41.31], [-1.23, 6.31, 40.51], [-0.01, 4.2, 39.71], [1.21, 6.31, 38.91], [-1.23, 6.31, 38.12], [-0.01, 4.2, 37.32], [1.21, 6.31, 36.52], [-1.23, 6.31, 35.67], [-0.01, 4.2, 34.86], [1.21, 6.3, 34.08], [-1.21, 6.34, 33.23], [-0.01, 4.2, 32.2], [1.18, 6.35, 31.72], [-1.33, 6.18, 30.81]], "largest_force_eV_per_A": 0.029}, "run_times": ["structure search with the learned potential PET-MAD and D3 (84 atoms): 140 s on 16 vCPUs (AMD EPYC).", "r²SCAN+rVV10 potentials and edges of a bulk crystal in our DFT code (9 atoms): 8 s on 16 vCPUs (AMD EPYC).", "HSE06 band edges of a bulk crystal in our DFT code (9 atoms): 10 s on 16 vCPUs (AMD EPYC).", "r²SCAN+rVV10 relaxation of a slab in our DFT code, 8 runs (36 to 84 atoms): 33 to 3,939 s each on 16 vCPUs (AMD EPYC, Intel Xeon).", "r²SCAN+rVV10 single point of a slab in our DFT code, 3 runs (84 atoms): 311 to 479 s each on 60 vCPUs (Intel Xeon).", "r²SCAN+rVV10 single point of a slab in our DFT code, 4 runs (36 to 48 atoms): 52 to 287 s each on 16 vCPUs (AMD EPYC, Intel Xeon)."]}